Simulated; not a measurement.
{"reaction": "Hf(CH3)2Cp2 + Si(OH)(OSiH3)3 → Hf(OSi(OSiH3)3)(CH3)Cp2 + CH4", "site": "Si(OH)(OSiH3)3 stands for a lone silanol. The surface is silica.", "what": "Exchange. It breaks Hf–C and H–O, and makes Hf–O and H–C.", "abbreviations": {"Cp": "cyclopentadienyl, C5H5"}, "about": "In area-selective deposition, unwanted growth often starts at a few sites or flaws of the surface that should stay bare. This is one first reaction at such a site, of a precursor, a fragment of one, an inhibitor, a co-reactant or a by-product. The second reactant is a small molecule that stands for one site of a surface, and its other groups only cap the bonds that would go on into the solid. It's free in the gas, so it lacks the solid's stiffness, crowding and neighbouring sites, and a cap that bends round and binds can set a value or a trend. Each molecule is taken as a monomer, though some dimerise, as many of Al's do. The entropies and rates are those of two free molecules, so they don't give a chance of sticking to a surface. The reaction was listed by rule, so the same pair may react faster in another way, and its molecules may never have been made. A complex may be held by a cap, and needn't be the lowest. Formulas show which atoms were joined at the start, and no multiple bonds.", "method": {"program": "PySCF 2.15.1, in Gaussian basis sets with density fitting. Elements beyond Kr have scalar-relativistic core potentials, and lighter ones no relativity.", "search": "The learned potential OrbMol-v2 searched each molecule's shapes, conformers and spins. It sought the path from random guesses with the bonds half made, and by drawing the free molecules together, and followed each saddle down on both sides. Isomers of one complex are taken to interconvert freely.", "structures": "The lowest few forms of each molecule and the lowest path's saddles were relaxed in ωB97X-D3(BJ), in def2-TZVP with def2-SVP on C and H. So were that path's intermediates, and the reactants' complex and the deepest one where the potential binds them by over 34 kJ/mol, in one whole spin. That functional also gave the harmonic vibrations (by finite differences), the dipoles, the Mayer bond orders and the Hirshfeld charges, whose free atoms are spherical, spin-restricted Hartree–Fock ones.", "energies": "Single points on those structures in def2-TZVPD, with no counterpoise correction. ωB97M-V is the main method, and each molecule has the spin that is lowest in it. Open shells are unrestricted, and so is a singlet saddle, pair's complex or molecule with a partly filled d shell, where ωB97X-D3(BJ) finds that lower. Those states were tested for stability only in that functional, from which the others start. The d⁰ molecules of Cr, Ru and Os were tested too, unless a doubt says otherwise, but are taken as open shells only where all four functionals prefer that by 8 kJ/mol or more, since exact exchange favours it. Other singlet molecules are restricted and untested. r²SCAN has no exact exchange, and usually puts barriers too low. Spin–orbit coupling is left out, but for the levels of free O, OH and halogen atoms, which are from separate first-order PBE0 runs in our DFT code.", "thermal_terms": "Ideal gases at 1 bar, of rigid rotors with unscaled harmonic vibrations, each in one conformer. The entropy of modes under about 100 cm⁻¹ is damped by Grimme's formula. All the methods share these terms.", "rates": "Transition-state theory from the free reactants over each saddle, with Eckart's tunnelling. That is in series with their meeting, as hard spheres 5 Å across, and with the products' parting, by detailed balance with such a meeting (or for a single product, with its falling apart at kT/h). They're forward rates, in the limit of high pressure, with any complex in a steady state. An error of 10 kJ/mol changes one eightfold at 300 °C. The shared entropies' error can be tenfold too, and isn't in the spread."}, "known_errors": ["Against measurements on small molecules, ωB97M-V missed three of our five marks. Its reaction enthalpies are off by 7 kJ/mol on average (8%) in 27 cases with no transition metal, which passed, and by 20 (24%) in 14 with one, which missed. Its 16 rates of abstraction are off threefold on average, which passed. Its 12 other rates are off twentyfold, and their changes between like cases by 106%, which missed. The worst are its only two of transition metals: Ti(NMe2)4 with NH3 is ten million times too slow, for no known reason, and Fe(CO)4 with H2, which changes spin, 20,000 times too fast. Its 20 activation energies are off by 7 kJ/mol (42%), which missed. In that order CCSD(T), which lacks that Ti case, is off by 6%, 16%, elevenfold, eightfold and 21%. Four more cases have no calculated rate. Nearly all the rates are of silanes and germanes, and none is of Mo, W, Ru, Rh or Ir, nor of an exchange between centres, a silylation, an addition to an oxo or a transfer of O.", "In 47 random cases with a rate, most of them small, a separate search from other random starts gave one over ten times higher in 1 (2%), by 300,000 times, and over ten times lower in 2.", "DFT refines only the potential's lowest saddle for a stage, unless that fails. ", "No site's model was checked against a measurement on a surface. So a small difference between two sites may be chance."], "molecules": {"Hf(CH3)2Cp2": {"spin": "singlet", "reacting_bonds": ["Hf–C 2.25 Å, order 1.07"], "charges_e": ["Hf +0.53"], "dipole_D": 1.9, "symmetry_number": 2}, "Si(OH)(OSiH3)3": {"spin": "singlet", "reacting_bonds": ["H–O 0.96 Å, order 0.93"], "dipole_D": 0.85, "symmetry_number": 1}, "Hf(OSi(OSiH3)3)(CH3)Cp2": {"spin": "singlet", "reacting_bonds": ["Hf–O 1.99 Å, order 0.85"], "charges_e": ["Hf +0.59"], "dipole_D": 3.29, "symmetry_number": 1}, "CH4": {"spin": "singlet", "reacting_bonds": ["H–C 1.10 Å, order 1.00"], "dipole_D": 0.0, "symmetry_number": 12}}, "reaction_enthalpy_at_298_K_kJ_mol": {"ωB97M-V": -210.0, "PW6B95-D3(BJ)": -218.7, "PBE0-D3(BJ)": -206.9, "r²SCAN-D4": -209.9, "range": "11.8 kJ/mol, 6% of their mean size", "signs": "agree"}, "of_which_zero_point_kJ_mol": 3.7, "reaction_entropy_at_298_K_J_mol_K": -84.1, "ωB97M-V_reaction_free_energy_at_1_bar_kJ_mol": {"100 °C": -178.2, "200 °C": -168.8, "300 °C": -159.1, "400 °C": -149.2}, "paths": [{"whole_spin": "singlet", "tries": 224, "path": "The lowest found. A lower one may exist.", "stages": [{"saddle_between": "the reactants' complex and the products' complex, by descents on the potential, whose saddle is like this one", "imaginary_mode_cm-1": "296i", "enthalpy_over_the_free_reactants_at_298_K_kJ_mol": {"ωB97M-V": 0.9, "PW6B95-D3(BJ)": -8.8, "PBE0-D3(BJ)": -3.3, "r²SCAN-D4": -2.6, "range": "9.7 kJ/mol, of values near zero", "signs": "too near zero to tell"}, "of_which_zero_point_kJ_mol": 5.3, "entropy_at_298_K_J_mol_K": -236.8, "parting": ["Hf–C 2.50 Å, order 0.74", "H–O 1.04 Å, order 0.61"], "forming": ["Hf–O 2.32 Å, order 0.35", "H–C 1.59 Å, order 0.27"], "other_bonds_between_the_two": ["Hf–H 2.25 Å, order 0.14"], "charge_on_the_first_reactants_atoms_e": 0.04, "structure_Å": "Hf 0.00 0.00 0.00; C -0.43 -1.51 1.69; H -0.75 -1.00 2.62; H 0.44 -2.13 1.97; H -1.23 -2.21 1.41; C -1.19 1.93 -1.06; H -0.45 2.03 -1.87; H -2.17 1.87 -1.59; H -1.19 2.88 -0.51; C -0.77 -0.71 -2.30; H -1.50 -0.10 -2.82; C -1.05 -1.80 -1.44; H -2.04 -2.15 -1.17; C 0.18 -2.32 -0.98; H 0.30 -3.17 -0.30; C 1.22 -1.55 -1.53; H 2.29 -1.71 -1.37; C 0.64 -0.53 -2.34; H 1.17 0.22 -2.91; C 1.36 0.70 2.01; H 1.09 0.30 2.98; C 2.25 0.10 1.08; H 2.78 -0.83 1.22; C 2.34 0.96 -0.05; H 2.95 0.79 -0.94; C 1.47 2.05 0.16; H 1.31 2.87 -0.53; C 0.86 1.89 1.43; H 0.13 2.56 1.88; O -2.15 0.39 0.79; H -1.99 1.06 0.01; Si -3.59 -0.17 1.31; O -4.75 0.78 0.69; Si -5.14 2.37 0.86; H -4.17 3.02 1.78; H -6.50 2.49 1.42; H -5.08 3.03 -0.47; O -3.61 -0.11 2.92; Si -2.71 0.43 4.18; H -2.13 -0.72 4.92; H -3.59 1.21 5.09; H -1.61 1.31 3.69; O -3.86 -1.68 0.81; Si -3.88 -3.20 1.44; H -5.26 -3.73 1.36; H -2.98 -4.05 0.62; H -3.43 -3.19 2.85"}], "lowest_complexes_found": [{"what": "the reactants' complex", "enthalpy_over_the_free_reactants_at_298_K_kJ_mol": {"ωB97M-V": -30.8, "PW6B95-D3(BJ)": -33.5, "PBE0-D3(BJ)": -32.4, "r²SCAN-D4": -28.1, "range": "5.4 kJ/mol, 17% of their mean size", "signs": "agree"}, "entropy_at_298_K_J_mol_K": -199.4, "parting": ["Hf–C 2.28 Å, order 0.99", "H–O 0.97 Å, order 0.86"], "forming": ["Hf–O 4.02 Å, order 0.02", "H–C 2.13 Å, order 0.10"], "charge_on_the_first_reactants_atoms_e": 0.05}]}], "rates": {"°C": [100, 200, 300, 400], "log10_rate_constant_cm3_per_molecule_and_s": {"ωB97M-V": [-19.0, -18.8, -18.7, -18.7], "PW6B95-D3(BJ)": [-17.6, -17.8, -17.9, -17.9], "PBE0-D3(BJ)": [-18.4, -18.4, -18.4, -18.4], "r²SCAN-D4": [-18.5, -18.5, -18.4, -18.4], "range": [1.4, 1.0, 0.8, 0.8]}, "ωB97M-V_log10_chance_per_collision": [-9.3, -9.2, -9.1, -9.1], "ωB97M-V_limited_at_300_°C_by": "a saddle", "ωB97M-V_tunnelling_factor_at_the_highest_saddle": [1.0, 1.0, 1.0, 1.0]}, "doubts": ["Some of these results are doubtful; see the notes after them."], "notes_on_the_results": {"doubts": ["Its highest saddle lies below the free reactants in electronic energy, where transition-state theory overstates the rate. No barrier was sought on the way into the complex before it."]}, "run_times": ["search over shapes, conformers and spins, with the learned potential OrbMol-v2, 2 runs (29 to 42 atoms): 193 to 879 s each on 16 vCPUs (AMD EPYC).", "ωB97X-D3(BJ) relaxations and vibrations, and single points in four functionals, in PySCF (29 atoms): 4,411 s on 8 vCPUs (AMD EPYC).", "search over shapes, conformers and spins, with the learned potential OrbMol-v2, 2 runs (5 to 18 atoms): 9 to 70 s each on 4 vCPUs (AMD EPYC, Intel Xeon).", "ωB97X-D3(BJ) relaxations and vibrations, and single points in four functionals, in PySCF (18 atoms): 841 s on 16 vCPUs (AMD EPYC).", "ωB97X-D3(BJ) relaxations and vibrations, and single points in four functionals, in PySCF (42 atoms): 14,065 s on 32 vCPUs (AMD EPYC).", "ωB97X-D3(BJ) relaxations and vibrations, and single points in four functionals, in PySCF (5 atoms): 15 s on 4 vCPUs (AMD EPYC).", "search for a reaction's path, with the learned potential OrbMol-v2 (47 atoms): 3,323 s on 16 vCPUs (AMD EPYC).", "ωB97X-D3(BJ) saddle search and vibrations, and single points in four functionals, in PySCF (47 atoms): 19,310 s on 32 vCPUs (AMD EPYC).", "ωB97X-D3(BJ) relaxation of a complex, its vibrations, and single points in four functionals, in PySCF (47 atoms): 29,513 s on 32 vCPUs (Intel Xeon).", "search for a reaction's path, with the learned potential OrbMol-v2 (47 atoms): 3,766 s on 32 vCPUs (AMD EPYC)."]}